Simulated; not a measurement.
{"formula": "Fr2GeCl4", "space_group": "I4/mmm", "property": "effective masses", "method": {"name": "r²SCAN+rVV10 without spin–orbit coupling or phonons, as the bare bands' conductivity masses, averaged over each edge's carriers at 300 K", "program": "The DFT code and BoltzTraP2 26.3.1", "known_error": "In our tests against HSE06 with spin–orbit coupling, r²SCAN's mean masses were 8% off for the electrons of 12 semiconductors and 13% off for the holes of nine, which were mostly too light."}, "notes": ["A carrier's mass is the harmonic mean over directions.", "The distance to the next band is the least at one k-point, among the states within 0.1 eV of the edge.", "Spin–orbit coupling on its heavy atoms can change the masses markedly.", "Values are capped at 50 mₑ. A heavier mass is only rough, and the interpolation's noise can make it far too light.", "Coordinates of k are in the reciprocal axes of the conventional cell.", "The remaining notes are on the crystal's structure and ground state.", "Nearly all the compounds of Fr from which the hull is built are copies of like elements' compounds, so a missing competing phase is likelier than usual.", "The gap of a halide in r²SCAN+rVV10 is typically 25 to 35% too narrow, by our tests."], "values": {"electron_mass_mₑ": 0.34, "electron_masses_by_direction_mₑ": {"in the ab plane": 0.23, "along c": 9.5}, "electron_density_of_states_mass_mₑ": 1.0, "effective_density_of_conduction_states_at_300_K_per_cm3": 2.7e+19, "conduction_bottom_at": "zone-boundary point k = (0.5, 0.5, 0)", "distance_to_the_next_conduction_band_eV": 0.0, "hole_mass_mₑ": 0.23, "hole_masses_by_direction_mₑ": {"in the ab plane": 0.15, "along c": "over 50"}, "hole_density_of_states_mass_mₑ": 0.77, "effective_density_of_valence_states_at_300_K_per_cm3": 1.7e+19, "valence_top_at": "zone-boundary point k = (0.5, 0.5, 0)", "distance_to_the_next_valence_band_eV": 2.32}, "structure": {"cell": {"a": 5.253, "c": 17.363}, "sites": [["Fr", "4e", 0, 0, 0.3563], ["Ge", "2a", 0, 0, 0], ["Cl", "4c", 0, 0.5, 0], ["Cl", "4e", 0, 0, 0.1536]], "relaxed_in": "r²SCAN+rVV10", "starting_structure": "a guess, made by putting other elements into a structure that a learned potential had relaxed, and scaling its cell"}, "ground_state": {"method": "r²SCAN+rVV10", "program": "dft", "energy_above_hull_meV_per_atom": 25, "magnetic_order": "none"}, "notes_on_the_results": {"notes": ["Holes, whose edge lies at the zone-boundary point k = (0.5, 0.5, 0): 0.15 mₑ in the ab plane and 400 along c, with a harmonic mean of 0.23. Their density-of-states mass, with all bands and valleys, is 0.77 mₑ. At the edge's own wavevector, the next band lies 2.41 eV lower. Among the states within 0.1 eV of the edge, that vertical distance falls to about 2.32 eV."]}, "run_times": {"this_property": ["r²SCAN+rVV10 single point with band energies, 2 runs (7 atoms, 36 k-points): 14 s (bands at 30 k-points) and 21 s (bands at 1 k-point) on 4 vCPUs.", "r²SCAN+rVV10 single point with band energies, 5 runs (7 atoms, 36 k-points): from 10 s (bands at 97 k-points) to 24 s (bands at 320 k-points) on 16 vCPUs (Intel Xeon), summing to 94 s.", "BoltzTraP2, band interpolation and Boltzmann transport (7 atoms, 3 bands, 572 irreducible k-points): 12 s on 4 vCPUs (AMD EPYC).", "Together these used 28 vCPU-minutes."]}}